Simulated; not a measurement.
{"material": "amorphous Si₆₈Y₁₉La₁₃ oxynitride with 29% N", "family": "silicate, aluminate and oxynitride glasses", "design": {"Al": 0, "Mg": 0, "Sr": 0, "La": 13, "Y": 19, "Sc": 0, "Ta": 0, "Ti": 0, "nitrogen": 29}, "nominal_atomic_percent": {"Si": 26.08, "Y": 7.29, "La": 4.99, "O": 43.77, "N": 17.88}, "method": "One small cell of this glass, which a learned potential quenched from the melt. r²SCAN in the DFT code relaxed the atoms without spin, in a cell whose volume the potential had set, and HSE06 was run on the result. A gap lies between a cell's highest filled and lowest empty levels at Γ, so tail and defect states count. The formation energy is from the elements' crystals and O₂ and N₂ molecules, with no correction. The quench is many orders of magnitude faster than any real melt's, and the glass has no hydrogen or pores, so a deposited film may be denser or lighter. This composition may crystallise, unmix or lose nitrogen when it is really melted.", "check_against_measurements": "None of these values has been checked against measurements.", "atoms_in_the_cell": {"La": 4, "N": 15, "O": 35, "Si": 22, "Y": 5}, "shows_crystalline_order": false, "formation_energy_ev_per_atom": -2.566, "r2scan_gap_ev": 3.906, "hse06_gap_ev": 4.941, "relaxation": {"converged": true, "steps": 7, "energy_change_ev": -0.131, "largest_force_left_ev_per_angstrom": 0.055}, "structure_from_the_learned_potential": {"cubic_cell_side_angstrom": 10.285, "positions_angstrom": {"La": [[0.784, 8.839, 8.081], [2.428, 1.464, 1.688], [8.531, 1.094, 0.094], [3.355, 7.707, 2.241]], "N": [[8.407, 0.728, 2.678], [9.281, 1.961, 5.133], [8.22, 8.083, 6.681], [5.844, 2.967, 6.569], [4.912, 6.251, 0.831], [5.396, 8.288, 6.438], [7.305, 0.445, 6.344], [5.025, 2.324, 1.943], [0.041, 0.231, 6.604], [0.17, 5.497, 0.776], [6.85, 2.408, 4.034], [9.41, 7.193, 9.053], [3.981, 1.58, 9.916], [1.005, 2.969, 9.703], [1.895, 1.875, 4.963]], "O": [[4.882, 9.601, 8.713], [8.693, 6.605, 4.354], [2.385, 9.644, 9.63], [0.295, 6.798, 6.163], [6.677, 2.608, 9.83], [1.563, 7.033, 3.697], [1.243, 4.593, 4.79], [4.631, 7.367, 4.004], [2.657, 5.096, 9.85], [3.07, 6.52, 5.917], [8.239, 5.326, 6.671], [4.642, 3.872, 4.146], [4.086, 7.064, 8.633], [7.628, 5.587, 0.173], [9.239, 4.454, 8.905], [5.173, 0.705, 4.956], [3.308, 3.791, 6.315], [6.301, 0.381, 0.7], [7.133, 8.798, 4.29], [6.509, 4.628, 2.387], [9.268, 8.473, 2.634], [7.057, 7.164, 2.237], [0.301, 0.154, 1.24], [8.62, 9.682, 8.859], [9.197, 3.373, 2.808], [1.96, 8.685, 5.863], [0.55, 10.253, 3.823], [8.994, 2.22, 7.929], [4.89, 4.579, 8.818], [6.652, 7.722, 8.845], [5.381, 5.575, 6.015], [3.111, 0.887, 7.522], [1.869, 3.806, 1.869], [3.685, 9.934, 2.784], [1.015, 3.426, 7.152]], "Si": [[8.891, 1.111, 6.619], [9.236, 5.8, 9.951], [4.615, 6.959, 5.55], [10.252, 3.264, 8.399], [1.808, 3.415, 5.658], [5.747, 3.358, 3.05], [6.974, 9.025, 5.955], [3.574, 0.231, 8.961], [8.509, 2.176, 3.613], [1.365, 4.358, 0.416], [1.689, 7.163, 5.315], [8.183, 8.152, 8.46], [4.842, 4.053, 5.748], [5.503, 1.809, 0.382], [5.23, 8.139, 8.174], [4.201, 5.773, 9.679], [0.44, 1.009, 5.118], [6.481, 5.89, 1.354], [8.915, 6.612, 6.047], [8.029, 7.738, 3.366], [9.776, 10.037, 2.588], [6.31, 1.699, 5.575]], "Y": [[6.998, 4.204, 8.141], [3.21, 0.085, 5.409], [0.199, 5.091, 3.034], [5.96, 0.26, 2.871], [3.146, 3.113, 8.457]]}}, "structure_relaxed_by_dft": {"cubic_cell_side_angstrom": 10.285, "positions_angstrom": {"La": [[0.81, 8.859, 8.104], [2.434, 1.429, 1.699], [8.523, 1.119, 0.112], [3.312, 7.707, 2.247]], "N": [[8.39, 0.734, 2.672], [9.29, 1.946, 5.127], [8.212, 8.087, 6.684], [5.804, 2.949, 6.558], [4.939, 6.243, 0.829], [5.383, 8.28, 6.447], [7.305, 0.449, 6.322], [5.056, 2.3, 1.954], [0.062, 0.244, 6.626], [0.203, 5.514, 0.745], [6.84, 2.399, 4.041], [9.398, 7.202, 9.041], [3.985, 1.604, 9.923], [1.036, 2.995, 9.667], [1.894, 1.844, 4.958]], "O": [[4.877, 9.625, 8.709], [8.704, 6.61, 4.369], [2.409, 9.641, 9.702], [0.294, 6.797, 6.186], [6.675, 2.654, 9.844], [1.542, 7.043, 3.725], [1.224, 4.55, 4.755], [4.612, 7.347, 4.012], [2.704, 5.083, 9.858], [3.048, 6.515, 5.94], [8.247, 5.317, 6.655], [4.647, 3.891, 4.12], [4.091, 7.084, 8.659], [7.653, 5.593, 0.188], [9.237, 4.453, 8.898], [5.171, 0.686, 4.943], [3.291, 3.781, 6.281], [6.317, 0.401, 0.666], [7.121, 8.788, 4.296], [6.54, 4.608, 2.377], [9.244, 8.475, 2.631], [7.078, 7.137, 2.255], [0.285, 0.142, 1.248], [8.64, 9.698, 8.842], [9.19, 3.357, 2.78], [1.96, 8.701, 5.88], [0.528, 10.243, 3.829], [8.98, 2.231, 7.924], [4.907, 4.588, 8.786], [6.653, 7.769, 8.858], [5.363, 5.569, 6.015], [3.05, 0.865, 7.571], [1.876, 3.811, 1.851], [3.688, 9.921, 2.752], [0.999, 3.418, 7.121]], "Si": [[8.904, 1.102, 6.622], [9.248, 5.811, 9.938], [4.592, 6.951, 5.561], [10.254, 3.275, 8.377], [1.789, 3.391, 5.633], [5.757, 3.359, 3.044], [6.973, 9.023, 5.954], [3.564, 0.239, 8.999], [8.499, 2.182, 3.619], [1.384, 4.362, 0.405], [1.673, 7.185, 5.334], [8.188, 8.173, 8.453], [4.826, 4.055, 5.722], [5.512, 1.83, 0.375], [5.228, 8.157, 8.19], [4.235, 5.767, 9.677], [0.434, 0.989, 5.12], [6.497, 5.878, 1.356], [8.917, 6.612, 6.061], [8.03, 7.732, 3.393], [9.759, 10.034, 2.593], [6.295, 1.686, 5.567]], "Y": [[7.013, 4.161, 8.126], [3.229, 0.095, 5.466], [0.173, 5.067, 3.018], [5.987, 0.294, 2.847], [3.147, 3.122, 8.445]]}}, "run_times": ["a learned potential's quench at 7 K/ps in LAMMPS, 4 melts to a run, 4 runs (399 to 401 atoms): 3,395 to 3,739 s each on 4 vCPUs (AMD EPYC).", "a learned potential's quench of 6 small cells in LAMMPS (78 atoms): 186 s on 4 vCPUs (AMD EPYC).", "r²SCAN relaxation, 6 runs (78 to 81 atoms): 37 to 73 s each on 16 vCPUs (Intel Xeon).", "r²SCAN single point, 6 runs (78 to 81 atoms): 7 to 15 s each on 16 vCPUs (Intel Xeon).", "HSE06 single point, 6 runs (78 to 81 atoms): 17 to 47 s each on 16 vCPUs (Intel Xeon)."]}